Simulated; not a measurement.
{"series": "Pairs of W on a site of Hf with a defect on a site of O in polar Hf0.5Zr0.5O2 with its cations ordered, at the charge -1", "what_changes": "the partner", "about": "These values are gathered from the members' own records, and the series may have further members that aren't given here. A pair of members is compared in the methods that have both. The methods disagree on it if two put it in opposite orders, each by more than any stated margin, and it's otherwise too close to tell if one is within that margin. Signs are counted likewise. A percentage is null where the mean size is within the margin. Agreement between methods doesn't show that they're right.", "quantities": [{"quantity": "the relaxation volume with the Fermi level tied to the valence band's edge, in Å³", "methods_and_checks": ["Plane-wave PAW DFT, from supercells' stresses, with each method on its own lattice. Against measurements, and as a share of their mean size, HSE06 missed the volumes of 12 dopants in Si, Ge, GaAs and diamond by 20% on average, the pressure shifts of 16 levels in Si, Ge, GaAs and InP by 19%, and the traceless dipoles of 6 defects in Si and diamond by 26%, with every clear sign right. Most of those levels' shifts are largely the band's own. No other host was checked, and so no oxide or nitride."], "members": [{"member": "C on a site of O", "HSE06": 3.9, "DD-r²SCAN": 4.1, "r²SCAN": 4.1}, {"member": "F on a site of O", "HSE06": 5.2, "DD-r²SCAN": 5.1, "r²SCAN": 5.1}, {"member": "N on a site of O", "HSE06": -0.1, "DD-r²SCAN": 0.5, "r²SCAN": 0.4}], "agreement": {"margin": 0.7, "all methods": {"on_each_member's_sign": {"agree": 2, "disagree": 0, "too_close_to_tell": 1}, "on_each_pair's_order": {"agree": 3, "disagree": 0}}, "DD-r²SCAN against HSE06": {"on_each_member's_sign": {"agree": 2, "disagree": 0, "too_close_to_tell": 1}, "on_each_pair's_order": {"agree": 3, "disagree": 0}, "mean_difference": 0.233, "mean_absolute_difference_as_percent_of_the_mean_size": 9.8, "mean_absolute_difference_in_changes_between_members_as_percent_of_their_mean_size": 13.2}, "r²SCAN against HSE06": {"on_each_member's_sign": {"agree": 2, "disagree": 0, "too_close_to_tell": 1}, "on_each_pair's_order": {"agree": 3, "disagree": 0}, "mean_difference": 0.2, "mean_absolute_difference_as_percent_of_the_mean_size": 8.7, "mean_absolute_difference_in_changes_between_members_as_percent_of_their_mean_size": 11.3}}}]}